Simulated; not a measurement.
{"material": "amorphous Al₇₀Si₃₀ oxide", "family": "silicate, aluminate and oxynitride glasses", "design": {"Al": 70, "Mg": 0, "Sr": 0, "La": 0, "Y": 0, "Sc": 0, "Ta": 0, "Ti": 0, "nitrogen": 0}, "nominal_atomic_percent": {"Al": 26.41, "Si": 11.32, "O": 62.26}, "method": "One small cell of this glass, which a learned potential quenched from the melt. r²SCAN in the DFT code relaxed the atoms without spin, in a cell whose volume the potential had set, and HSE06 was run on the result. A gap lies between a cell's highest filled and lowest empty levels at Γ, so tail and defect states count. The formation energy is from the elements' crystals and O₂ and N₂ molecules, with no correction. The quench is many orders of magnitude faster than any real melt's, and the glass has no hydrogen or pores, so a deposited film may be denser or lighter. This composition may crystallise or unmix when it is really melted.", "check_against_measurements": "None of these values has been checked against measurements.", "atoms_in_the_cell": {"Al": 22, "O": 51, "Si": 9}, "shows_crystalline_order": false, "formation_energy_ev_per_atom": -3.037, "r2scan_gap_ev": 4.528, "hse06_gap_ev": 5.652, "relaxation": {"converged": true, "steps": 6, "energy_change_ev": -0.082, "largest_force_left_ev_per_angstrom": 0.031}, "structure_from_the_learned_potential": {"cubic_cell_side_angstrom": 10.063, "positions_angstrom": {"Al": [[7.787, 4.04, 9.914], [0.721, 8.887, 2.164], [9.364, 3.182, 4.859], [4.756, 6.348, 4.951], [3.358, 0.146, 1.519], [3.841, 1.76, 9.246], [2.924, 4.062, 3.375], [7.656, 9.615, 1.833], [8.393, 7.006, 1.509], [5.472, 7.328, 7.814], [5.923, 7.018, 2.341], [1.968, 2.607, 5.807], [7.819, 2.3, 6.916], [8.473, 9.876, 8.976], [5.31, 9.425, 4.229], [8.022, 5.523, 4.378], [6.699, 4.761, 6.803], [0.201, 0.381, 6.521], [2.418, 0.763, 3.963], [2.827, 4.512, 0.793], [2.784, 7.16, 7.408], [0.665, 5.487, 6.579]], "O": [[8.632, 1.942, 3.787], [7.51, 0.676, 7.672], [3.703, 8.592, 1.008], [6.974, 6.36, 7.677], [1.668, 0.83, 5.596], [7.52, 3.606, 8.132], [8.624, 8.149, 8.837], [1.158, 8.195, 3.734], [2.538, 0.668, 9.731], [3.993, 3.758, 1.965], [6.84, 8.126, 1.366], [5.217, 7.7, 3.819], [9.055, 8.636, 2.242], [1.563, 4.174, 2.099], [5.503, 9.766, 5.9], [6.706, 1.988, 5.538], [2.457, 6.147, 0.48], [8.145, 4.171, 5.729], [2.163, 8.637, 8.092], [4.118, 6.986, 8.877], [5.967, 8.88, 8.285], [0.173, 0.228, 8.354], [8.009, 0.471, 0.432], [1.457, 7.041, 6.097], [9.251, 3.746, 0.814], [7.937, 5.902, 9.988], [2.65, 2.54, 4.171], [6.782, 0.112, 3.397], [9.576, 5.807, 7.85], [9.321, 4.384, 3.477], [0.944, 8.829, 0.43], [3.967, 0.138, 3.398], [2.931, 2.795, 7.19], [9.463, 1.943, 6.321], [6.354, 5.653, 5.217], [4.315, 7.184, 6.445], [4.85, 6.246, 1.264], [9.693, 9.019, 5.781], [7.403, 6.159, 2.816], [4.973, 4.562, 7.331], [4.502, 1.513, 0.936], [9.373, 6.5, 5.065], [6.014, 2.517, 3.043], [9.929, 6.181, 1.694], [4.978, 1.265, 8.078], [3.534, 5.3, 4.347], [2.353, 5.342, 7.569], [3.429, 3.6, 9.411], [0.827, 3.954, 5.646], [6.308, 3.472, 0.582], [1.734, 0.35, 2.387]], "Si": [[1.474, 9.559, 9.189], [9.976, 4.608, 1.979], [5.322, 2.818, 1.63], [8.392, 6.61, 8.555], [3.755, 7.103, 0.422], [7.068, 1.691, 3.992], [5.9, 0.147, 7.402], [0.357, 7.771, 5.066], [3.5, 4.179, 7.805]]}}, "structure_relaxed_by_dft": {"cubic_cell_side_angstrom": 10.063, "positions_angstrom": {"Al": [[7.784, 4.04, 9.908], [0.722, 8.898, 2.161], [9.355, 3.184, 4.851], [4.741, 6.357, 4.95], [3.357, 0.136, 1.521], [3.847, 1.758, 9.256], [2.915, 4.062, 3.38], [7.663, 9.616, 1.828], [8.405, 7.017, 1.522], [5.464, 7.332, 7.822], [5.933, 7.024, 2.339], [1.973, 2.612, 5.805], [7.813, 2.284, 6.922], [8.467, 9.871, 9.002], [5.327, 9.424, 4.238], [8.022, 5.516, 4.378], [6.694, 4.769, 6.799], [0.174, 0.374, 6.515], [2.42, 0.745, 3.965], [2.839, 4.514, 0.795], [2.779, 7.15, 7.415], [0.593, 5.519, 6.496]], "O": [[8.653, 1.925, 3.78], [7.511, 0.659, 7.676], [3.692, 8.581, 1.018], [6.972, 6.373, 7.672], [1.652, 0.838, 5.597], [7.503, 3.597, 8.12], [8.622, 8.146, 8.877], [1.178, 8.223, 3.737], [2.538, 0.667, 9.729], [4.005, 3.773, 1.975], [6.846, 8.13, 1.36], [5.218, 7.703, 3.816], [9.058, 8.635, 2.254], [1.564, 4.163, 2.083], [5.498, 9.754, 5.918], [6.713, 1.999, 5.534], [2.455, 6.146, 0.493], [8.138, 4.175, 5.715], [2.171, 8.645, 8.088], [4.114, 6.98, 8.886], [5.943, 8.882, 8.328], [0.164, 0.223, 8.351], [8.006, 0.492, 0.442], [1.479, 7.047, 6.086], [9.24, 3.738, 0.808], [7.944, 5.893, 9.985], [2.66, 2.531, 4.167], [6.783, 0.122, 3.395], [9.569, 5.813, 7.831], [9.32, 4.372, 3.461], [0.919, 8.839, 0.421], [3.975, 0.131, 3.402], [2.932, 2.796, 7.189], [9.45, 1.946, 6.316], [6.339, 5.65, 5.214], [4.315, 7.195, 6.448], [4.859, 6.239, 1.269], [9.692, 9.001, 5.776], [7.412, 6.164, 2.821], [4.97, 4.55, 7.344], [4.511, 1.508, 0.948], [9.427, 6.466, 5.07], [6.049, 2.536, 3.041], [9.931, 6.183, 1.697], [4.989, 1.277, 8.09], [3.524, 5.31, 4.336], [2.355, 5.345, 7.573], [3.418, 3.593, 9.416], [0.831, 3.951, 5.61], [6.297, 3.479, 0.572], [1.739, 0.356, 2.38]], "Si": [[1.467, 9.562, 9.182], [9.971, 4.605, 1.963], [5.332, 2.824, 1.631], [8.386, 6.612, 8.559], [3.765, 7.086, 0.432], [7.089, 1.691, 3.993], [5.898, 0.133, 7.423], [0.379, 7.771, 5.062], [3.489, 4.185, 7.804]]}}, "run_times": ["a learned potential's quench at 7 K/ps in LAMMPS, 4 melts to a run, 4 runs (400 to 403 atoms): 4,822 to 4,927 s each on 4 vCPUs (AMD EPYC).", "a learned potential's quench of 6 small cells in LAMMPS (82 atoms): 160 s on 4 vCPUs (AMD EPYC).", "r²SCAN relaxation, 6 runs (77 to 82 atoms): 11 to 61 s each on 16 vCPUs (AMD EPYC, Intel Xeon).", "r²SCAN single point, 6 runs (77 to 82 atoms): 4 to 6 s each on 16 vCPUs (AMD EPYC, Intel Xeon).", "HSE06 single point, 6 runs (77 to 82 atoms): 12 to 13 s each on 16 vCPUs (AMD EPYC)."]}